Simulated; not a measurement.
{"property": "local vibrational modes of a defect", "host": "orthorhombic Si₂N₂O", "formula": "Si2N2O", "defect": "C on a site of N paired with a vacancy of O", "symbol": "C_N–v_O", "charge": "0", "space_group_of_the_host": "Cmc2_1", "series": ["Local modes of C on a site of N paired with another defect, in orthorhombic Si₂N₂O", "Local modes of C_N–v_O in orthorhombic Si₂N₂O, by charge", "Local modes of C_N–v_O(0) across hosts"], "method": "Every value is calculated by DFT, and not measured, in the plane-wave PAW program VASP 6.6.1, and is in the meta-GGA r²SCAN unless it's under another method's name. The cell has 80 sites, on the lattice of r²SCAN in our DFT code, with one mean-value k-point, a cutoff of 500 eV and the PAW files C_GW_new, N_GW_new, O_GW_new and Si. Each run began with a rough one in PBEsol. The form and spin that it starts from were the lowest at this charge in HSE06, in a search of many sites, shapes and spins in our DFT code, on an earlier build, in which this charge is stable for some Fermi levels. That leaves out states whose carrier spreads into the host's bands. Such a search misses a lower form in about 4% of cases. r²SCAN relaxed that start, and moved the light atom (C#1) by ±0.02 Å along three axes. The other force constants began as the perfect supercell's in r²SCAN, with guessed springs for new bonds. Those that a local mode needs were then calculated, by further moves along it, until at least 95% of it lay along calculated moves. That analysis is by our own code. To compare methods, the screened hybrid HSE06 and the GGAs PBEsol and RPBE were each set to relax the defect in that cell, and to move one light atom there along its stiffest axis. All keep that one lattice. Each method's own would change its values. There is no dispersion term, spin–orbit coupling, temperature or zero-point expansion of the lattice.", "lab_check": "For modes of heavier atoms, r²SCAN passed a check against 45 measured lines in semiconductors, with none in an oxide. It found no mode for one. Its harmonic values of the rest were 2.0% off on average and 9% at worst, and its changes between defects in one host were 8% off, with the right sign in 269 of the 270 that were over 3%. HSE06 was about 2% off, and PBEsol and RPBE 3 to 4% too low. Over both H and heavier atoms, 45 isotope shifts were 4.6% off. Most of the measured lines were read in abstracts, reviews and tables, and no mode in a gap of the host's bands was among them.", "known_error": "In 95 defects in oxides, nitrides and other crystals with wide gaps, a cell of about twice this size changed local modes by 0.5% on average and 2.6% at most, but for one that relaxed otherwise. A 2×2×2 k-mesh changed those of about 120 defects by 0.2% on average and 3% at most. Harder PAW files at 950 eV changed 115 defects' modes by 0.5% on average and 7% at most. Moving every atom changed three defects' by at most 0.2%. A mode near a band's edge can count as local in one cell and not in another, and one can be missed if it's weakly localised, above all in a gap, or if it lies mostly on a displaced neighbour. Under 1,000 cm⁻¹ HSE06's values, which come from its forces, are now and then rough. ", "definitions": "A local mode here lies outside the perfect crystal's phonon bands (over 1% above their top, or in a gap and 2.5% clear of them), and has at least 30% of its kinetic energy on the light atoms and their neighbours. The defect's other atoms may have modes of their own, which are given apart, and only where they were calculated and lie over 2% above the bands. The point group is that of the atoms within about 3 Å of the defect, to 0.05 Å. Modes that it makes degenerate are given as one, at their mean, since the cell's shape and its k-points can split them, and can lower the point group too. Wavenumbers are harmonic unless they're called anharmonic, and are for each element's commonest isotope. Whether a mode shows in infrared absorption or Raman scattering isn't calculated. A light atom's force constants and own wavenumbers are with every other atom held, along its three principal axes, and aren't lines of a spectrum. Its quartiles are those of the wavenumbers among which its kinetic energy along that axis is shared once all atoms move. Inside the host's bands these are rough, since they rest mostly on the perfect crystal's force constants, and are no sharp lines. A small v is a vacancy.", "structure_in_r²SCAN": {"shape": "One C lies on a 3-fold site of N, with 3 Si at 1.81 to 1.84 Å. A 2-fold site of O is empty, 2.52 Å from the C. Of the host's other atoms, these have drawn together: Si–Si from 3.14 to 2.59 Å.", "point_group": "C1", "atoms_Å": {"C#1": "0.000 0.000 0.000", "Si#2": "0.533 -0.173 1.726", "Si#3": "0.569 1.552 -0.775", "Si#4": "-1.052 -1.293 -0.785"}, "largest_force_left_eV/Å": 0.004}, "electrons_in_r²SCAN": {"net_spin_μB": 1, "moments_in_the_atoms'_spheres_μB": {"C#1": 0.42}, "least_gap_within_one_spin_at_the_k_point_eV": 1.9, "energies_of_other_net_spins_above_it_unrelaxed_eV": {"3 μB": 4.57}}, "top_of_the_host's_phonon_bands_in_r²SCAN": "1209 cm⁻¹, from the force constants of a perfect cell of 160 sites. Those lack the long-range field of the longest longitudinal optical waves, which may lie higher, or in a gap. Without that field a gap among the optical bands can also close, and a mode in it then isn't listed.", "local_modes": "In r²SCAN none was found about C#1, whose motion is shared among the host's own modes, or only weakly localised.", "light_atoms_in_r²SCAN": [{"atom": "C#1", "neighbours_Å": {"Si#2": 1.814, "Si#3": 1.825, "Si#4": 1.842}, "principal_axes": [{"axis": "0.50 0.82 0.28", "force_constant_eV/Å²": 34.0, "own_wavenumber_cm⁻¹": 877, "quartiles_cm⁻¹": [910, 930, 980]}, {"axis": "-0.11 0.38 -0.92", "force_constant_eV/Å²": 33.2, "own_wavenumber_cm⁻¹": 867, "quartiles_cm⁻¹": [900, 920, 980]}, {"axis": "0.86 -0.43 -0.28", "force_constant_eV/Å²": 7.72, "own_wavenumber_cm⁻¹": 418, "quartiles_cm⁻¹": [330, 420, 460]}]}], "own_wavenumber_of_C#1_along_its_stiffest_axis": {"by_method_cm⁻¹": {"r²SCAN": 877, "HSE06": 882, "PBEsol": 869, "RPBE": 867}, "methods'_range_as_%_of_their_mean": 1.7}, "bonds_by_method_Å": {"mean from C#1 to Si#2, Si#3 and Si#4": {"r²SCAN": 1.827, "HSE06": 1.829, "PBEsol": 1.826, "RPBE": 1.831}}, "host_crystal": {"primitive_cell_Å": ["0.0000 0.0000 4.8559", "4.4423 2.7505 0.0000", "-4.4423 2.7505 0.0000"], "supercell_matrices": {"80 sites": [[0, 2, 0], [1, -1, -2], [-2, 1, 0]]}}, "run_times": ["r²SCAN relaxation, force constants and local modes, in VASP, in the small cell (79 atoms): 1,108 s on 16 vCPUs (AMD EPYC).", "HSE06 relaxation and displacements, in VASP, in the small cell (79 atoms): 1,314 s on 32 vCPUs (AMD EPYC).", "PBEsol relaxation and displacements, in VASP, in the small cell (79 atoms): 360 s on 16 vCPUs (Intel Xeon).", "RPBE relaxation and displacements, in VASP, in the small cell (79 atoms): 530 s on 16 vCPUs (AMD EPYC).", "r²SCAN single point at another spin, in VASP, in the small cell (79 atoms): 137 s on 16 vCPUs (AMD EPYC)."]}